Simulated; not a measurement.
{"film": "amorphous In–Al–Zn oxide (In:Al:Zn = 3:1:2)", "defect": "an oxygen vacancy", "series": "Oxygen vacancies in amorphous In–Al–Zn oxide (In:Al:Zn = 3:1:2), from site to site", "method": "Plane-wave PAW DFT in our DFT code, at the one k-point (¼, ¼, ¼) and at the film's own fixed lattice. r²SCAN found the structures, with the middle of a smooth cutoff at 330 eV in the searches and then at 540 eV. HSE06, DD-PBE0 and HISS are single points at those structures, at 510 eV. DD-PBE0 has 1/ε∞ = 0.274 of exact exchange, by the film's calculated ε∞, and HISS is a double range-separated hybrid. An even number of electrons was relaxed without spin, and then tested for a lower magnetic state in r²SCAN, but in the hybrids only at saddles with a narrow gap. \"HSE06, relaxed\" is no single point, but has each structure converged again in HSE06. At each charge DFT relaxed starting structures about the site, and for a full shell that stayed there a learned potential proposed more. The lowest form at the site was taken, which needn't be the lowest in the cell. Where hops were searched, it then settled, step by step, into any lower minimum that it reaches with its electrons kept, either over less than 0.2 eV or, if that minimum is no hop away, by a way no higher than its lowest hop. Values are for the settled form unless they say otherwise. A vacancy lies at that O site of the perfect film which is left over when all O are matched to those by the least movement, so it can move while trapped electrons stay on some of the same metals. An ionised one often settles at another site, and its main level then includes that move. Annealing, which wasn't done, would let an ionised one find lower sites and the glass close up further about it, and so raise its levels. Where no other start held two electrons, some moved metals or an O by 1 to 3 Å to make room for them, and how fast such a form arises is unknown. A hop moves an O or H by over 1.5 Å to another site, or changes what an H is bonded to. It keeps any trapped electrons at every minimum and saddle on its way, and in r²SCAN has a barrier back of at least 0.15 eV. Its barrier is r²SCAN's highest saddle over the start, with no zero-point energy or correction for images. Where it has several, those within 0.1 eV of that one were tested too, and some lower ones, as where its prefactor is large. Its rate adds the waiting time over any of them that lengthens the wait by a quarter or more in some method. An untested one may still be the slowest. A rate is along that one way, and counts no time in any minimum but the start. A hop's end may fall further. A single hop may be undone, so these aren't the activation energies of diffusion. Climbing-image nudged elastic bands (NEBs) ran towards the likeliest neighbouring minima. A saddle was sought at each hump, and any that converged was relaxed down both sides, until saddles, or NEBs with no hump, joined the two ends, or a few rounds had run. The lowest hops found are given, with each sort of end in turn. Rates are from harmonic transition-state theory with quantum modes and no thermal expansion, times Skodje and Truhlar's tunnelling factor for a parabolic barrier. A prefactor is one saddle's rate divided by exp(−barrier/kT), so it includes the zero-point energy, which the barrier leaves out. Every method's rate has r²SCAN's prefactor, in which any other mode within 15 cm⁻¹ of zero counts as 15. The modes are the whole cell's, at the lower cutoff. Structures and charges are r²SCAN's. A metal counts as bonded to O and to H within 2.65 and 2.45 Å for In, 2.35 and 2.2 Å for Al and 2.5 and 2.25 Å for Zn. A bond to O is broken or made if it passes that by 0.15 Å on both sides. Coordinates are in Å from the O, the vacant site, the H or the middle of two H.", "film's_making": "The film is modelled by 6 cubic and periodic cells of 154 atoms, with no surface and no hydrogen of their own. They're fully oxidised (In at +3, Al at +3, Zn at +2), so no cation dopes them, and they have no carriers. A learned potential cooled each from a melt, at 30 K/ps from 1,900 to 700 K, at no pressure. Its cations began mixed at random, and cells so small can't show whether they would separate. r²SCAN relaxed the cells to zero pressure, though a cube keeps a shear stress, mostly of 1 to 2 GPa, and aged them: it put a vacancy (neutral, and +2) or a proton at each O, or a hydride beside each metal atom, relaxed, undid that and relaxed again, and kept forms that were over 0.04 eV lower with no O–O or metal–metal bond. A wider search can still find lower ones. A sputtered or ALD film isn't made so, and its structure may differ.", "known_errors": "A random sample of defects was repeated, across some tens of amorphous oxides of In or Sn with various other cations. At the same structures, 55 r²SCAN barriers differed in VASP by 0.04 eV (root mean square; 5% of their mean). Against the RPA at the same structures, 227 barriers differed by 14% of their mean in r²SCAN, 8% in HSE06, 7% in DD-PBE0 and 18% in HISS (root mean squares). On average r²SCAN's were 7% lower, and HISS's 7% higher. The following tests are of the same methods in amorphous In–Ga–Zn oxides, and not in this film. At 34 sites r²SCAN's search was repeated with twice the effort and another seed. Of their 50 lowest barriers, 37 stayed within 0.05 eV. The rest moved by a median of 24%, and three several-fold, mostly as the defect began in another form. At the full cutoff and with opposite finite differences, 12 hops' r²SCAN prefactors moved by 0.08 of a decade (root mean square; 20%), but the harmonic approximation itself wasn't tested. Converged again in cells eight times as large, in r²SCAN at the lower cutoff, 61 barriers moved by 0.10 eV (root mean square; 12% of their mean), and most where the defect rearranges the film widely. Nine more had saddles whose filled level lay over r²SCAN's conduction edge or within 0.3 eV of it, and at least four of those ionised. Even with their electrons kept at the defect, the nine fell by 25% on average (17% in HSE06 at those structures), and two by over 75%. ", "lab_check": "Nothing that this method gives for defects in this film has been checked against measurements. Against six measured amorphous oxides with Sn or Mg, HSE06's gaps were on average 31% too narrow, and HISS's and DD-PBE0's 12 and 15% off (root mean squares). What follows is of the same method in oxides of In, Ga and Zn alone. We found no measured barrier or rate that is known to be this defect's, so these values are unchecked. Models of films' anneals and transistors' drift that were built on like calculations have missed their tests against measurements.", "cell": {"atoms": "In33 Al11 Zn22 O88", "side_Å": 12.61, "film's_density_g/cm³": 5.88}, "site": "cell 5, site 153 (In2Zn2), an O that was chosen at random, apart from its cell's others", "charges": [{"charge": "+2", "start": {"vacant_O_site_in_the_perfect_film,_which_isn't_the_chosen_one": {"its_metals_(and_how_many_O_each_has)": "Zn at 1.99 Å (4 O), Zn at 2.03 Å (4 O), Zn at 2.10 Å (4 O), Zn at 2.14 Å (4 O), In at 2.35 Å (7 O)", "Bader_charge_e": -1.3, "electron's_potential_energy_over_the_mean_at_O_eV": 0.16}}, "search": "23 relaxations at neighbouring places, 26 NEBs and 27 saddles", "hops": [{"hop": "the vacancy moves", "saddles_on_the_way": 2, "film's_change": {"furthest_move": "O by 2.08 Å", "move_over_0.5_Å": "3 O, 1 In and 1 Zn", "bonds_broken": "4 In–O and 1 Zn–O", "bonds_made": "1 In–O and 2 Zn–O"}, "saddle": {"its_unstable_mode_moves_most": "O", "moving_O's_metals": "Zn at 1.87 Å (4 O), In at 1.98 Å (5 O)", "atoms_within_3.5_Å_of_the_moving_O_xyz": "O 0.00 0.00 0.00; Zn 1.09 0.34 -1.48; In -1.43 -1.37 0.04; Zn -2.26 1.56 -0.55; O -1.21 2.43 0.84; O -2.27 -0.62 1.93; O -2.78 -0.42 -1.30; O 2.40 1.50 1.35; O 2.95 -0.13 -1.08; In 1.22 2.95 0.24; Zn -2.03 1.30 2.18; O 0.26 0.11 -3.27; O 1.41 2.32 -1.89; O -0.69 -3.24 -0.53; In -0.63 -1.09 3.20", "imaginary_wavenumber_cm⁻¹": 98}, "end": {"metals_about_the_emptied_site": "In3"}, "end_over_the_start_eV": {"r²SCAN": 0.62, "HSE06": 0.6, "DD-PBE0": 0.6, "HISS": 0.6, "HSE06, relaxed": 0.57}, "barrier_eV": {"r²SCAN": 0.81, "HSE06": 0.82, "DD-PBE0": 0.83, "HISS": 0.85, "HSE06, relaxed": 0.8}, "barrier's_range_across_methods": {"eV": 0.06, "percent_of_their_mean": 7}, "zero-point_change_eV": -0.03, "rates": {"100 °C": {"prefactor_THz": 90.0, "log10_of_the_rate_per_second": {"r²SCAN": 3.1, "HSE06": 2.9, "DD-PBE0": 2.8, "HISS": 2.4, "HSE06, relaxed": 3.2}, "range_in_decades": 0.8}, "250 °C": {"prefactor_THz": 89.0, "log10_of_the_rate_per_second": {"r²SCAN": 6.2, "HSE06": 6.1, "DD-PBE0": 6.0, "HISS": 5.7, "HSE06, relaxed": 6.3}, "range_in_decades": 0.5}, "400 °C": {"prefactor_THz": 88.0, "log10_of_the_rate_per_second": {"r²SCAN": 7.9, "HSE06": 7.8, "DD-PBE0": 7.8, "HISS": 7.5, "HSE06, relaxed": 8.0}, "range_in_decades": 0.4}}}, {"hop": "the vacancy moves", "saddles_on_the_way": 3, "at_the_highest": "a rearrangement on the way", "film's_change": {"furthest_move": "O by 1.94 Å", "move_over_0.5_Å": "3 O, 1 Al and 1 Zn", "bonds_broken": "2 In–O, 1 Al–O and 4 Zn–O", "bonds_made": "1 In–O, 1 Al–O and 4 Zn–O"}, "saddle": {"its_unstable_mode_moves_most": "Al", "moving_O's_metals": "Al at 1.89 Å (5 O), In at 2.08 Å (6 O), In at 2.22 Å (6 O), Al at 2.32 Å (4 O)", "atoms_within_3.5_Å_of_the_moving_O_xyz": "O 0.00 0.00 0.00; Al -0.04 -1.02 1.58; In -0.42 0.05 -2.04; In -1.21 1.69 0.77; Al 1.66 1.58 -0.36; O -0.06 0.69 2.35; O 0.98 -2.33 0.97; O 1.57 1.11 -1.99; O -1.18 2.13 -1.44; O 0.75 2.72 0.59; O -1.67 -1.90 1.46; In -2.60 -1.34 -0.28; O 2.79 0.92 0.83; O 0.62 -1.94 -2.35; O -3.02 0.69 0.38; Zn 1.74 -2.55 -0.86; O -2.42 -0.51 -2.21", "imaginary_wavenumber_cm⁻¹": 255}, "end": {"metals_about_the_emptied_site": "In2AlZn"}, "end_over_the_start_eV": {"r²SCAN": 0.43, "HSE06": 0.35, "DD-PBE0": 0.34, "HISS": 0.32, "HSE06, relaxed": 0.33}, "barrier_eV": {"r²SCAN": 1.11, "HSE06": 1.1, "DD-PBE0": 1.11, "HISS": 1.2, "HSE06, relaxed": 1.09}, "barrier's_range_across_methods": {"eV": 0.11, "percent_of_their_mean": 10}, "zero-point_change_eV": -0.06, "rates": {"100 °C": {"prefactor_THz": 530.0, "log10_of_the_rate_per_second": {"r²SCAN": -0.3, "HSE06": -0.1, "DD-PBE0": -0.3, "HISS": -1.5, "HSE06, relaxed": 0.0}, "range_in_decades": 1.5}, "250 °C": {"prefactor_THz": 460.0, "log10_of_the_rate_per_second": {"r²SCAN": 4.0, "HSE06": 4.1, "DD-PBE0": 3.9, "HISS": 3.1, "HSE06, relaxed": 4.2}, "range_in_decades": 1.1}, "400 °C": {"prefactor_THz": 430.0, "log10_of_the_rate_per_second": {"r²SCAN": 6.3, "HSE06": 6.4, "DD-PBE0": 6.3, "HISS": 5.6, "HSE06, relaxed": 6.5}, "range_in_decades": 0.8}}}, {"hop": "the vacancy moves", "saddles_on_the_way": 4, "at_the_highest": "a rearrangement on the way", "film's_change": {"furthest_move": "O by 3.15 Å", "move_over_0.5_Å": "5 O, 1 In and 2 Zn", "bonds_broken": "2 In–O and 2 Zn–O", "bonds_made": "4 In–O and 4 Zn–O"}, "saddle": {"its_unstable_mode_moves_most": "Zn", "moving_O's_metals": "Zn at 1.90 Å (4 O), In at 2.11 Å (6 O), In at 2.13 Å (6 O), Zn at 2.49 Å (5 O)", "atoms_within_3.5_Å_of_the_moving_O_xyz": "O 0.00 0.00 0.00; Zn 1.80 0.50 -0.33; In -0.85 -1.41 1.32; In -1.41 0.01 -1.60; Zn -1.77 1.47 0.95; O -2.51 -0.48 0.32; O -1.67 2.10 -0.89; O 1.93 0.00 -2.21; Zn 1.06 -1.78 -2.11; O 1.82 2.45 -0.17; O -0.94 -2.12 -2.00; O 0.86 -1.69 2.46; Zn 0.07 3.09 -0.90; O -0.68 2.31 2.35", "imaginary_wavenumber_cm⁻¹": 44}, "end": {"metals_about_the_emptied_site": "In2Zn"}, "end_over_the_start_eV": {"r²SCAN": 0.79, "HSE06": 0.86, "DD-PBE0": 0.86, "HISS": 0.88, "HSE06, relaxed": 0.89}, "barrier_eV": {"r²SCAN": 1.14, "HSE06": 1.19, "DD-PBE0": 1.2, "HISS": 1.24, "HSE06, relaxed": 1.22}, "barrier's_range_across_methods": {"eV": 0.1, "percent_of_their_mean": 8}, "zero-point_change_eV": -0.02, "other_saddles_that_slow_it": [{"over_r²SCAN's_highest_eV": {"r²SCAN": -0.04, "HSE06": -0.05, "DD-PBE0": -0.05, "HISS": -0.06}, "imaginary_wavenumber_cm⁻¹": 90, "zero-point_change_eV": -0.02, "prefactor_THz": {"100 °C": 33.0, "250 °C": 32.0, "400 °C": 32.0}}], "rates": {"100 °C": {"prefactor_THz": 35.0, "log10_of_the_rate_per_second": {"r²SCAN": -1.9, "HSE06": -2.6, "DD-PBE0": -2.7, "HISS": -3.2, "HSE06, relaxed": -3.0}, "range_in_decades": 1.3}, "250 °C": {"prefactor_THz": 34.0, "log10_of_the_rate_per_second": {"r²SCAN": 2.4, "HSE06": 2.0, "DD-PBE0": 1.9, "HISS": 1.5, "HSE06, relaxed": 1.6}, "range_in_decades": 0.9}, "400 °C": {"prefactor_THz": 33.0, "log10_of_the_rate_per_second": {"r²SCAN": 4.8, "HSE06": 4.5, "DD-PBE0": 4.4, "HISS": 4.1, "HSE06, relaxed": 4.2}, "range_in_decades": 0.7}}, "notes": ["Its rates count the other saddle given too, while the barrier and the prefactor beside them are those of r²SCAN's highest alone. A height over it is from single points at both saddles, as the search left them, with spin tested only at a narrow gap. Relaxed HSE06 takes HSE06's."]}]}, {"charge": "0", "start": {"vacant_O_site_in_the_perfect_film": {"its_metals_(and_how_many_O_each_has)": "Zn at 2.00 Å (4 O), Zn at 2.01 Å (4 O), In at 2.14 Å (6 O), In at 2.31 Å (5 O)", "Bader_charge_e": -1.28, "electron's_potential_energy_over_the_mean_at_O_eV": 0.17}, "trapped_electrons": {"of_the_highest_filled_level": "In with 3 O has 21% (and gains 0.70 e), Zn with 3 O has 16% (and gains 0.33 e)", "closest_of_those_metals": "In–Zn at 2.65 Å, against 3.18 in the perfect film"}}, "search": "12 relaxations at neighbouring places, 11 NEBs and 12 saddles", "ionising": "It can give electrons to the conduction band. In r²SCAN the lowest such way found has its top 0.08 eV over the start. That is only an upper bound, and has no rate, since the band lies well over its true edge at this k-point. That way is lower than any hop that was found at this charge, so in r²SCAN it would probably ionise first.", "hops": [{"hop": "the vacancy moves", "saddles_on_the_way": 2, "film's_change": {"furthest_move": "O by 3.80 Å", "move_over_0.5_Å": "4 O and 1 Zn", "bonds_broken": "2 In–O and 2 Zn–O", "bonds_made": "3 In–O and 4 Zn–O"}, "saddle": {"its_unstable_mode_moves_most": "O", "moving_O's_metals": "In at 2.02 Å (4 O), Zn at 2.07 Å (4 O), Zn at 2.39 Å (5 O)", "atoms_within_3.5_Å_of_the_moving_O_xyz": "O 0.00 0.00 0.00; In 1.55 0.46 1.22; Zn -1.83 -0.44 0.86; Zn 0.86 -2.17 -0.51; O -2.57 0.36 -0.68; O 2.49 -1.17 0.26; In -1.52 2.03 -1.13; In 0.24 -0.15 -2.95; O -1.59 0.70 2.45; O 0.10 1.83 -2.40; O 0.37 -2.09 -2.40; O -0.94 -3.17 0.01", "imaginary_wavenumber_cm⁻¹": 113}, "end": {"trapped_electrons": {"of_the_highest_filled_level": "In with 4 O has 31% (and gains 0.83 e), In with 4 O has 5% (and gains 0.15 e)", "closest_of_those_metals": "In–In at 3.71 Å, against 3.87 in the perfect film"}, "metals_about_the_emptied_site": "In3"}, "end_over_the_start_eV": {"r²SCAN": 0.07, "HSE06": 0.13, "DD-PBE0": 0.14, "HISS": 0.2, "HSE06, relaxed": 0.06}, "barrier_eV": {"r²SCAN": 1.84, "HSE06": 1.88, "DD-PBE0": 1.93, "HISS": 2.06, "HSE06, relaxed": 1.79}, "barrier's_range_across_methods": {"eV": 0.27, "percent_of_their_mean": 14}, "zero-point_change_eV": -0.04, "rates": {"100 °C": {"prefactor_THz": 1000.0, "log10_of_the_rate_per_second": {"HSE06": -10.3, "DD-PBE0": -11.0, "HISS": -12.9, "HSE06, relaxed": -9.2}, "range_in_decades": 3.6}, "250 °C": {"prefactor_THz": 1100.0, "log10_of_the_rate_per_second": {"HSE06": -3.0, "DD-PBE0": -3.5, "HISS": -4.8, "HSE06, relaxed": -2.3}, "range_in_decades": 2.6}, "400 °C": {"prefactor_THz": 1100.0, "log10_of_the_rate_per_second": {"HSE06": 1.0, "DD-PBE0": 0.6, "HISS": -0.4, "HSE06, relaxed": 1.6}, "range_in_decades": 2.0}}, "notes": ["At the saddle, in r²SCAN, the highest filled level lies over the conduction edge or within 0.3 eV of it, so in a larger cell the band may take its electrons.", "At the end, in r²SCAN, the highest filled level lies over the conduction edge or within 0.3 eV of it, so in a larger cell the band may take its electrons.", "Its prefactor is unusually large, as the modes are much softer at the saddle. The harmonic rate may be too high, or another of its saddles may limit it."]}], "notes": ["The search went on past any minimum in which its electrons stayed on the same two metals, or in the same lone pair of a Sn, Sb or Ge, and counted that as its own site."]}], "note_on_the_runs": "A run of rough relaxations has up to four, with the time of all and the steps of the longest.", "run_times": ["rough r²SCAN relaxations of a search, in our DFT code, 12 runs (153 atoms): 285 to 1,096 s each on 4 vCPUs (AMD EPYC, Intel Xeon).", "rough r²SCAN bands, with their saddles and descents, in our DFT code, 37 runs (153 atoms): 141 to 5,026 s each on 4 vCPUs (AMD EPYC, Intel Xeon).", "r²SCAN saddle search and single point, in our DFT code, 5 runs (153 atoms): 284 to 761 s each on 8 vCPUs (Intel Xeon).", "single points in HSE06, DD-PBE0, HISS, with the search for lower states, in our DFT code, 8 runs (153 atoms): 35 to 100 s each on one H100.", "HSE06 saddle search and single point, in our DFT code, 4 runs (153 atoms): 27 to 42 s each on one H100.", "r²SCAN relaxation and single point, in our DFT code, 4 runs (153 atoms): 179 to 583 s each on 8 vCPUs (AMD EPYC, Intel Xeon).", "HSE06 relaxation and single point, in our DFT code, 4 runs (153 atoms): 20 to 31 s each on one H100.", "the whole cell's rough r²SCAN force constants, by finite differences, in our DFT code, 7 runs (153 atoms): 141 to 161 s each on one H100.", "single points in r²SCAN, HSE06, DD-PBE0, HISS, with the search for lower states, in our DFT code, 2 runs (153 atoms): 39 to 41 s each on one H100."]}